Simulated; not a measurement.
{"property": "nucleation of a metal on a surface: a small cluster, flat against heaped", "metal": "Ag", "atoms": 5, "substrate": "bare Ge(100), with buckled dimers (p(2×2))", "series": ["Ag clusters on bare Ge(100), with buckled dimers (p(2×2)), by the number of atoms", "Clusters of 5 atoms on bare Ge(100), with buckled dimers (p(2×2)), by the metal", "Clusters of 5 Ag atoms, by the substrate"], "slab": "The slab was cut from the bulk crystal, with 7 atomic layers and an H-capped back. The lowest 2 layers and their H are held. Its cell has 72 atoms. The p(2×2) buckling stands in for the real face's closely related c(4×2).", "method": "Plane-wave PAW DFT, with a dipole correction, a 2×2 k-mesh shifted off Γ and 0.03 eV of Gaussian smearing, from which the energies are extrapolated to none. r²SCAN+rVV10 (cutoff 510 eV) chose the structures. PBEsol (510 eV) and rev-vdW-DF2 (510 eV) relaxed those again wherever they give a value, with no wider search. All are on r²SCAN+rVV10's lattice. In the DFT code each final energy had a search for lower electronic states with collinear spins, which doesn't try every magnetic order. There is no spin–orbit, zero-point or thermal term, and no vibrations were calculated. The free atom is in each method's lowest state, which needn't be the real atom's.", "search": "The learned potentials PET-MAD-S v1.6.0 and PET-OMat-S v1.0.0 (with D3) and a third one relaxed 510 random, grown and altered starts, and any that split or came within 4.3 Å of its periodic image was dropped. r²SCAN+rVV10 at 450 eV on a 1×1 k-mesh shifted off Γ began to relax 23 of their low structures, and went on with 7, of which 3 had the full settings. A potential also chose some of the relaxations' steps, but every structure here ends on DFT's own forces (at most 0.06 eV/Å, or 0.08 in the other relaxed methods). In PBEsol and rev-vdW-DF2 the lone adatom is a lower one, at another site or spin than the one that is printed, from a separate search for its diffusion in the same cell. The clusters had no such search, so that is left out of the agreement on the binding's sign.", "definitions": "A cluster is heaped if an atom sits on top of others, or stands over 1.2 Å above one and clearly further from the slab, so an upright one counts. Any other is called flat, and can be tilted, puckered or even three-dimensional. Either may be a saddle. One under which a bond of the slab has parted counts apart, as reacted. Reactions, alloying and defects weren't searched for. But for their difference, the energies are of the lower of flat and heaped, and a positive binding is a gain.", "known_errors": "This method missed our own marks against measurements. In r²SCAN+rVV10, dimers' binding on metals had a median error of 47% (0.09 eV; always guessing the measured median gives 34%), too strong in 6 of 14, with the right sign in 10 of 11 changes over 0.1 eV. Lone atoms' binding, nearly all on metals, had a median error of 26% (0.53 eV; always guessing the measured median gives 15%), too strong in 21 of 26, with the right sign in 48 of 62 changes over 0.1 eV. Whether the flat cluster of six is the lower gave the observed wetting in 50 of 59 pairs, and wrongly said 'wets' in 9 and 'does not wet' in 0, while guessing that metals alone are wetted gets 50. No nitride, silica or passivated face was among these. A search of twice the effort from another seed, on 25 random pairs of this sort, ended over 0.1 eV lower for 8 of 129 structures and as much higher for 1 (by at most 1.2 eV, or 11% of that one's binding against free atoms). It found 6 forms that the first hadn't, and missed 3. With a denser mesh (and a metal one layer thicker) or a wider sheet, the binding per atom of 12 clusters of four against free atoms moved by at most 0.09 eV (2%). Heaped less flat moved by at most 0.11 eV (10% of its mean size), but for one case whose new search missed the lowest heap, by 2.0 eV.", "doubts": ["Some of these results are doubtful; see the notes after them."], "note": "Its heaped form reaches 1.5 Å deeper than the flat one, into the surface or a hollow of it, and so isn't a mound on top.", "energies_eV": {"heaped less flat, for the whole cluster (positive if flat is lower)": {"r²SCAN+rVV10": 0.7, "PBEsol": 0.7, "rev-vdW-DF2": 0.51}, "binding per atom, against lone adatoms": {"r²SCAN+rVV10": 0.39, "PBEsol": 0.31, "rev-vdW-DF2": 0.24}, "binding of the last atom, against a lone adatom": {"r²SCAN+rVV10": 0.44, "PBEsol": 0.38, "rev-vdW-DF2": 0.33}, "energy per atom over the bulk metal": {"r²SCAN+rVV10": 0.47, "PBEsol": 0.44, "rev-vdW-DF2": 0.4}, "binding per atom, against free atoms": {"r²SCAN+rVV10": 2.71, "PBEsol": 2.65, "rev-vdW-DF2": 2.37}, "binding against two clusters, of 3 and 2 atoms": {"r²SCAN+rVV10": 0.65, "PBEsol": 0.76, "rev-vdW-DF2": 0.48}}, "agreement_on_the_sign": {"heaped less flat, for the whole cluster (positive if flat is lower)": "all 3 methods agree"}, "structures_in_r²SCAN+rVV10": {"surface_cell_ang": [[11.31, 0.0], [0.0, 11.31]], "flat": {"shape": "planar", "raised_atoms": 0, "distances_between_neighbours_ang": [2.75, 2.75, 2.78, 2.82, 2.86, 3.13], "each_atom's_nearest_in_the_slab_ang": ["Ge 2.63, Ge 2.72, Ge 2.98", "Ge 2.75, Ge 2.77", "Ge 2.64, Ge 2.71, Ge 2.97", "Ge 2.72, Ge 2.75", "Ge 2.63, Ge 2.65"], "heights_over_the_clean_slab's_highest_atom_but_H_ang": [1.12, 0.55, 1.12, 0.61, 0.72], "largest_move_of_a_slab_atom_but_H_ang": 0.91, "bader_charge_e": 0.35, "atoms'_Hirshfeld_moments_muB": [0.0, 0.0, 0.0, 0.0, 0.0], "moment_of_the_cell_muB": 1.0, "highest_filled_and_lowest_empty_level_on_the_mesh_from_the_vacuum_eV": [-4.73, -4.36], "binding_within_the_cluster_lifted_off_and_frozen_eV": 5.46, "binding_of_that_frozen_cluster_to_the_slab_eV": 8.06, "distance_to_its_periodic_image_ang": 7.0, "atoms_from_its_middle_ang": ["Ag 0.23 -1.80 0.29", "Ag -2.39 -2.41 -0.27", "Ag -1.79 0.22 0.30", "Ag 0.85 0.90 -0.22", "Ag 3.10 3.08 -0.10"], "nearest_slab_atoms_ang": ["Ge 5.09 1.57 -0.91", "Ge 2.30 -1.22 -1.22", "Ge -1.24 2.30 -1.24", "Ge 1.55 5.09 -0.86", "Ge -4.12 -0.36 -0.96", "Ge -0.37 -4.12 -1.00", "Ge -2.43 0.58 -2.58", "Ge 0.61 -2.44 -2.59"]}, "heaped": {"shape": "three-dimensional", "raised_atoms": 2, "distances_between_neighbours_ang": [2.67, 2.74, 2.75, 2.79, 2.83, 2.87, 3.03, 3.39], "each_atom's_nearest_in_the_slab_ang": ["Ge 2.79, Ge 2.84, Ge 2.84, Ge 2.88, Ge 2.99, Ge 3.01", "Ge 2.58", "Ge 2.58, Ge 2.78", "Ge 2.58, Ge 2.83", "Ge 2.64"], "heights_over_the_clean_slab's_highest_atom_but_H_ang": [-0.99, 1.13, 0.54, 1.19, 1.51], "largest_move_of_a_slab_atom_but_H_ang": 1.03, "bader_charge_e": 0.41, "atoms'_Hirshfeld_moments_muB": [0.0, 0.0, 0.0, 0.0, 0.0], "moment_of_the_cell_muB": 1.0, "highest_filled_and_lowest_empty_level_on_the_mesh_from_the_vacuum_eV": [-4.61, -4.08], "binding_within_the_cluster_lifted_off_and_frozen_eV": 6.35, "binding_of_that_frozen_cluster_to_the_slab_eV": 6.48, "distance_to_its_periodic_image_ang": 7.7, "atoms_from_its_middle_ang": ["Ag -1.18 -0.83 -1.66", "Ag -0.95 1.08 0.46", "Ag 1.54 2.17 -0.14", "Ag 1.41 -0.49 0.51", "Ag -0.82 -1.92 0.84"], "nearest_slab_atoms_ang": ["Ge -3.14 1.09 -0.92", "Ge 3.40 0.26 -0.95", "Ge -0.30 3.81 -0.93", "Ge 0.79 -2.73 -1.10", "Ge -2.71 -2.23 -3.61", "Ge 0.13 0.67 -3.74", "Ge 1.71 -0.79 -2.47", "Ge -1.25 -3.80 -2.22", "Ge -1.37 2.16 -2.42", "Ge -4.23 -0.72 -2.28"]}}, "lone_adatom": {"binding_against_the_free_atom_eV": {"r²SCAN+rVV10": 2.31, "PBEsol": 2.33, "rev-vdW-DF2": 2.12}, "in_r²SCAN+rVV10": {"each_atom's_nearest_in_the_slab_ang": ["Ge 2.53, Ge 2.59"], "heights_over_the_clean_slab's_highest_atom_but_H_ang": [0.7], "largest_move_of_a_slab_atom_but_H_ang": 0.87, "bader_charge_e": 0.09, "atoms'_Hirshfeld_moments_muB": [0.0], "moment_of_the_cell_muB": 1.0, "highest_filled_and_lowest_empty_level_on_the_mesh_from_the_vacuum_eV": [-4.9, -4.43]}}, "free_atom's_unpaired_electrons": {"r²SCAN+rVV10": 1.0, "PBEsol": 1.0, "rev-vdW-DF2": 1.0, "HSE06+D3(BJ)": 1.0}, "bulk_metal_cohesive_energy_eV": {"r²SCAN+rVV10": 3.17, "PBEsol": 3.09, "rev-vdW-DF2": 2.77}, "clean_slab_in_r²SCAN+rVV10": {"band_edges_from_the_vacuum_on_a_2x2_mesh_through_Gamma_eV": [-4.95, -4.65]}, "other_runs": "Those of the lone adatom, the clean slab and the other references are in this pair's record of two atoms, and each smaller cluster's in its own.", "notes_on_the_results": {"doubts": ["Under the lone adatom, a slab atom over 4.5 Å away moved by 0.5 Å, so its energy may include a change of the surface itself.", "Under the heaped cluster of 4, a slab atom over 4.5 Å away moved by 1.1 Å, so its energy may include a change of the surface itself.", "An atom of the heaped cluster of 4 lies 1.0 Å below the slab's highest atom but H, and so in the surface or a hollow of it.", "Under the heaped cluster, a slab atom over 4.5 Å away moved by 0.9 Å, so its energy may include a change of the surface itself.", "An atom of the heaped cluster lies 1.0 Å below the slab's highest atom but H, and so in the surface or a hollow of it."]}, "run_times": ["relaxations with a learned potential, and not DFT, 5 runs (77 atoms): 1 to 26 s each on one shared H100.", "search for a cluster's structures on the learned potential PET-MAD-S v1.6.0 (77 atoms): 510 s on 8 vCPUs (AMD EPYC).", "search for a cluster's structures on the learned potential PET-OMat-S v1.0.0 (77 atoms): 266 s on 8 vCPUs (Intel Xeon).", "r²SCAN+rVV10 points of a first look at a cluster, in the DFT code, 12 runs (77 atoms): 109 to 193 s each on 8 vCPUs (AMD EPYC, AMD EPYC 9755, Intel Xeon).", "r²SCAN+rVV10 points of a first look at a cluster (first steps chosen on PET-MAD-S v1.6.0, corrected to them), in the DFT code, 5 runs (77 atoms): 124 to 584 s each on 8 vCPUs (AMD EPYC, AMD EPYC 9755, Intel Xeon).", "r²SCAN+rVV10 points of a first look at a cluster (first steps chosen on PET-OMat-S v1.0.0, corrected to them), in the DFT code, 6 runs (77 atoms): 102 to 217 s each on 8 vCPUs (AMD EPYC, AMD EPYC 9755, Intel Xeon).", "r²SCAN+rVV10 points that relax a cluster (first steps chosen on PET-OMat-S v1.0.0, corrected to them), in the DFT code, 5 runs (77 atoms): 146 to 531 s each on 8 vCPUs (AMD EPYC, AMD EPYC 9755).", "r²SCAN+rVV10 points that relax a cluster (first steps chosen on PET-MAD-S v1.6.0, corrected to them), in the DFT code, 2 runs (77 atoms): 310 to 439 s each on 8 vCPUs (AMD EPYC 9755, Intel Xeon).", "r²SCAN+rVV10 points that relax a cluster, with the search for lower states (first steps chosen on PET-OMat-S v1.0.0, corrected to them), in the DFT code, 3 runs (77 atoms): 395 to 786 s each on 16 vCPUs (AMD EPYC, AMD EPYC 9755, Intel Xeon).", "PBEsol points that relax a cluster, with the search for lower states (first steps chosen on PET-OMat-S v1.0.0, corrected to them), in the DFT code, 2 runs (77 atoms): 336 to 398 s each on 16 vCPUs (AMD EPYC, Intel Xeon 6975P-C).", "rev-vdW-DF2 points that relax a cluster, with the search for lower states (first steps chosen on PET-OMat-S v1.0.0, corrected to them), in the DFT code, 2 runs (77 atoms): 339 to 568 s each on 16 vCPUs (AMD EPYC, Intel Xeon).", "r²SCAN+rVV10 single points of a cluster lifted off its slab, with the search for lower states, in the DFT code, 2 runs (5 atoms): 79 to 144 s each on 8 vCPUs (AMD EPYC 9755)."]}